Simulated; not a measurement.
{"property": "ideal tensile strength", "host": "W", "host_structure": "bcc", "load": "tension along [1 0 0]", "guest": "Cu on 1 of 16 W sites", "cell": "W15Cu", "series": ["The ideal strength of bcc W in tension along [1 0 0], with a guest on 1 of 16 W sites", "The ideal strength of bcc W in tension along [1 0 0], by its share of Cu on W sites"], "definition": "The crystal is stretched along [1 0 0], which is z, with its atoms and the other five stresses relaxed. The x axis is along [0 1 0]. The guests form an ordered, neutral superlattice, whether or not so much would dissolve. Its planes of guests can set the peak, so a random solution's strength may be quite different. The ideal strength is the first peak of the true stress against the engineering strain, along a path that keeps the cell's periodicity and the symmetry that the load leaves. It is an upper bound for a crystal with no defects, and real ones usually fail far below it.", "method": "r²SCAN, PBEsol and RPBE each relaxed the crystal and followed its own path, in VASP 6.6.1 (a patched build), in a cell of 16 atoms with 432 k-points and Methfessel–Paxton smearing of 0.2 eV. All values are from plane waves to 600 eV and the PAW datasets W_sv_GW and Cu_GW. Stresses were corrected for the basis's Pulay stress. An optimiser of ours relaxed whatever the load's symmetry leaves free, until what was left should change the stress by about 1% or 0.02 GPa, though a point, even the peak, can be some 6% high where the crystal is about to give way. The highest point was then nudged, within that symmetry, and relaxed again more tightly. A fall of under 2% or 0.12 GPa isn't counted as a peak. The peak is the highest calculated point, so its strain can be off by half a step, and its stress can be about 2% low. The runs had no spin, and at the highest stress a start from parallel moments found no lower state. With no load, the cell was also relaxed from a shake, which found nothing over 0.015 eV lower. The pure host's path, on its own usual k-mesh, was tested near its highest stress, and further back if it was unstable there. The test took the phonons by finite displacements (Phonopy), at the 32 wavevectors of a supercell of 32 atoms with 216 k-points, and long waves in every direction from the elastic constants under that stress. It misses instabilities at other wavevectors, and any that has healed by that strain. Wavevectors are in the conventional cell's reciprocal vectors. There is no spin–orbit coupling, zero-point motion or temperature.", "known_errors": "Values of this sort haven't been checked against measurements. In a sample of cases, a finer k-mesh with less smearing moved most peaks by under 1%, but several metals' by up to 7%. Where a curve pauses, the mesh can also decide whether that pause counts as the first peak, and so change the value severalfold. Single points in a second code, our DFT code, on the same structures gave most peak stresses within 2%, and all over 1 GPa within 6%. A metal's first slope is less certain than its peak. In tests of a metal with a guest, the finer mesh moved changes from the pure host of under 20% by up to 2 percentage points, so a smaller change means little.", "peak_stress_GPa": {"r2SCAN": 25.4, "PBEsol": 23.3, "RPBE": 21.5}, "agreement": "The methods span 3.9 GPa, or 17% of their mean size.", "strain_at_the_peak_percent": {"r2SCAN": 13.8, "PBEsol": 12.5, "RPBE": 12.5}, "how_the_path_ends": {"r2SCAN, PBEsol and RPBE": "The stress passes through a smooth peak."}, "earlier_instability": "Whether a distortion that the path forbids sets in earlier wasn't tested. In r²SCAN, in the pure host, no tested phonon or long wave is clearly unstable at a strain of 12.5%, where the stress is 96% of its highest.", "pure_host_peak_stress_on_the_same_k_points_GPa": {"r2SCAN": 32.3, "PBEsol": 29.8, "RPBE": 27.4}, "change_from_the_pure_host_percent": {"r2SCAN": -21.3, "PBEsol": -21.9, "RPBE": -21.4}, "agreement_on_the_change": "The methods agree on the sign. They span 0.6 percentage points, or 3% of their mean size.", "unstrained_crystal": {"space_group": "Pm-3m (221)", "conventional_cell_to_which_the_indices_refer_as_a_mean_over_the_supercell": {"r2SCAN": {"a_ang": 3.155}, "PBEsol": {"a_ang": 3.142}, "RPBE": {"a_ang": 3.185}}, "volume_that_the_guest_adds_good_to_about_1_r2SCAN_ang3": -2.9, "structure_r2SCAN": {"cell_ang": [[0.0, 6.31, 0.0], [6.31, 0.0, 0.0], [0.0, 0.0, -6.31]], "atoms_ang": ["W 1.577 4.733 -4.733", "W 4.733 1.577 -4.733", "W 0.000 0.000 -3.155", "W 1.577 1.577 -1.577", "W 3.155 0.000 0.000", "W 0.000 3.155 0.000", "W 1.577 1.577 -4.733", "W 3.155 3.155 -3.155", "W 4.733 1.577 -1.577", "W 1.577 4.733 -1.577", "W 3.155 3.155 0.000", "W 4.733 4.733 -4.733", "W 0.000 3.155 -3.155", "W 3.155 0.000 -3.155", "W 4.733 4.733 -1.577", "Cu 0.000 0.000 0.000"]}}, "path_r2SCAN": {"columns": ["strain_percent", "stress_GPa", "energy_meV_per_atom", "volume_change_percent", "strain_along_x_percent", "strain_along_y_percent", "the_W–W_bond_that_stretches_most_ang"], "rows": ["0.0 | -0.02 | 0.0 | 0.0 | 0.0 | 0.0 | 3.154", "1.0 | 3.81 | 1.8 | 0.4 | -0.3 | -0.3 | 3.188", "2.5 | 9.0 | 11.3 | 1.0 | -0.7 | -0.7 | 3.241", "5.0 | 16.3 | 41.9 | 2.0 | -1.4 | -1.4 | 3.329", "7.5 | 21.6 | 87.0 | 2.9 | -2.2 | -2.2 | 3.417", "10.0 | 24.4 | 141.0 | 3.5 | -3.0 | -3.0 | 3.503", "12.5 | 25.3 | 198.0 | 3.8 | -3.9 | -3.9 | 3.586", "13.8 | 25.4 | 227.9 | 4.0 | -4.4 | -4.4 | 3.614", "15.0 | 25.3 | 254.8 | 4.1 | -4.9 | -4.9 | 3.642", "16.2 | 24.8 | 282.4 | 4.0 | -5.4 | -5.4 | 3.662", "17.5 | 23.8 | 308.9 | 4.0 | -5.9 | -5.9 | 3.683"]}, "path_PBEsol_strain_percent_and_stress_GPa": "0.0 0.0; 1.0 3.62; 2.5 8.55; 5.0 15.5; 7.5 20.6; 10.0 23.0; 12.5 23.3; 15.0 22.5", "path_RPBE_strain_percent_and_stress_GPa": "0.0 0.01; 1.0 3.34; 2.5 7.85; 5.0 14.2; 7.5 18.7; 10.0 21.0; 12.5 21.5; 15.0 21.3; 17.5 19.1", "at_the_highest_stress_r2SCAN": {"space_group": "P4/mmm (123)", "stresses_xx_yy_zz_yz_xz_xy_GPa_tension_positive": [-0.03, -0.03, 25.4, 0.0, 0.0, 0.0], "bonds_in_the_cell_with_their_lengths_unstrained_and_here_ang": ["4 W–W: 3.15 to 3.61", "2 W–Cu: 3.15 to 3.59", "6 W–W: 3.15 to 3.59", "4 W–W: 3.16 to 3.57", "8 W–W: 2.73 to 2.81", "24 W–W: 2.73 to 2.79", "16 W–W: 2.73 to 2.78", "3 more sets", "12 W–W: 3.15 to 3.02", "4 W–Cu: 3.15 to 3.02", "8 W–W: 3.15 to 2.99"], "structure": {"cell_ang": [[0.0, 6.03, 0.0], [6.03, 0.0, 0.0], [0.0, 0.0, -7.181]], "atoms_ang": ["W 1.497 4.533 -5.374", "W 4.533 1.497 -5.374", "W 0.000 0.000 -3.590", "W 1.497 1.497 -1.807", "W 3.015 0.000 0.000", "W 0.000 3.015 0.000", "W 1.497 1.497 -5.374", "W 3.015 3.015 -3.590", "W 4.533 1.497 -1.807", "W 1.497 4.533 -1.807", "W 3.015 3.015 0.000", "W 4.533 4.533 -5.374", "W 0.000 3.015 -3.590", "W 3.015 0.000 -3.590", "W 4.533 4.533 -1.807", "Cu 0.000 0.000 0.000"]}}, "run_times": ["r²SCAN relaxation of the crystal, in VASP, 2 runs (1 atoms): 32 to 237 s each on 16 vCPUs (AMD EPYC).", "r²SCAN relaxations of the crystal with its guest, in VASP (16 atoms): 1,801 s on 32 vCPUs (AMD EPYC).", "r²SCAN relaxations along the path, in VASP, 5 runs (16 atoms): 1,036 to 1,667 s each on 32 vCPUs (AMD EPYC, Intel Xeon).", "r²SCAN relaxations along the path, in VASP, 2 runs (1 atoms): 268 to 558 s each on 16 vCPUs (AMD EPYC, Intel Xeon).", "r²SCAN phonons and stiffness of the unstrained crystal, in VASP (32 atoms): 3,227 s on 32 vCPUs (AMD EPYC).", "r²SCAN phonons and stiffness of the strained crystal, in VASP (32 atoms): 3,021 s on 32 vCPUs (AMD EPYC).", "r²SCAN single point at the peak, and a trial of moments, in VASP (16 atoms): 2,345 s on 32 vCPUs (AMD EPYC).", "PBEsol relaxation of the crystal, in VASP (16 atoms): 300 s on 32 vCPUs (AMD EPYC).", "PBEsol relaxations along the path, in VASP, 2 runs (16 atoms): 631 to 1,213 s each on 32 vCPUs (Intel Xeon).", "PBEsol relaxation of the crystal, in VASP (1 atoms): 34 s on 16 vCPUs (Intel Xeon).", "PBEsol relaxations along the path, in VASP (1 atoms): 265 s on 16 vCPUs (AMD EPYC).", "RPBE relaxation of the crystal, in VASP (16 atoms): 441 s on 32 vCPUs (AMD EPYC).", "RPBE relaxations along the path, in VASP, 3 runs (16 atoms): 1,005 to 1,469 s each on 32 vCPUs (AMD EPYC).", "RPBE relaxation of the crystal, in VASP (1 atoms): 74 s on 16 vCPUs (AMD EPYC).", "RPBE relaxations along the path, in VASP (1 atoms): 141 s on 16 vCPUs (Intel Xeon)."]}